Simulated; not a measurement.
{"series": "Defects on a site of La in hexagonal La2O3, at the charge 0", "what_changes": "the guest", "about": "These values are gathered from the members' own records, and the series may have further members that aren't given here. A pair of members is compared in the methods that have both. The methods disagree on it if two put it in opposite orders, each by more than any stated margin, and it's otherwise too close to tell if one is within that margin. Signs are counted likewise. A percentage is null where the mean size is within the margin. Agreement between methods doesn't show that they're right.", "quantities": [{"quantity": "the relaxation volume, in Å³", "methods_and_checks": ["Plane-wave PAW DFT, from supercells' stresses, with each method on its own lattice. Against measurements, and as a share of their mean size, HSE06 missed the volumes of 12 dopants in Si, Ge, GaAs and diamond by 20% on average, the pressure shifts of 16 levels in Si, Ge, GaAs and InP by 19%, and the traceless dipoles of 6 defects in Si and diamond by 26%, with every clear sign right. Most of those levels' shifts are largely the band's own. No other host was checked, and so no oxide or nitride."], "members": [{"member": "Al on a site of La", "HSE06": -2.9, "DD-r²SCAN": -4.3, "r²SCAN": -4.3}, {"member": "Bi on a site of La", "HSE06": 0.2, "DD-r²SCAN": -0.3, "r²SCAN": -0.2}, {"member": "Co on a site of La", "HSE06": -2.2, "DD-r²SCAN": -3.5, "r²SCAN": -3.5}, {"member": "Cr on a site of La", "HSE06": -3.1, "DD-r²SCAN": -4.3, "r²SCAN": -4.3}, {"member": "Cu on a site of La", "HSE06": -3.9, "DD-r²SCAN": -5.7, "r²SCAN": -5.6}, {"member": "Fe on a site of La", "HSE06": -2.1, "DD-r²SCAN": -3.3, "r²SCAN": -3.3}, {"member": "Hf on a site of La", "HSE06": 2.3, "DD-r²SCAN": 0.2, "r²SCAN": 0.3}, {"member": "Mn on a site of La", "HSE06": -3.9, "DD-r²SCAN": -5.4, "r²SCAN": -5.3}, {"member": "Ni on a site of La", "HSE06": -2.5, "DD-r²SCAN": -3.9, "r²SCAN": -3.9}, {"member": "Sb on a site of La", "HSE06": -0.5, "DD-r²SCAN": -1.3, "r²SCAN": -1.1}, {"member": "Sc on a site of La", "HSE06": -4.6, "DD-r²SCAN": -5.6, "r²SCAN": -5.6}, {"member": "Ti on a site of La", "HSE06": -3.2, "DD-r²SCAN": -4.2, "r²SCAN": -4.1}, {"member": "Y on a site of La", "note": "With no defect this host traps an electron nearly as deeply in HSE06, so the charge -1 is mostly the host's own polaron.", "HSE06": -7.0, "DD-r²SCAN": -7.2, "r²SCAN": -7.2, "HSEsol": -6.9}, {"member": "vanadium on a site of La", "HSE06": -3.2, "DD-r²SCAN": -4.2, "r²SCAN": -4.3}], "agreement": {"margin": 0.7, "all methods": {"on_each_member's_sign": {"agree": 11, "disagree": 0, "too_close_to_tell": 3}, "on_each_pair's_order": {"agree": 66, "disagree": 0, "too_close_to_tell": 25}}, "DD-r²SCAN against HSE06": {"on_each_member's_sign": {"agree": 11, "disagree": 0, "too_close_to_tell": 3}, "on_each_pair's_order": {"agree": 66, "disagree": 0, "too_close_to_tell": 25}, "mean_difference": -1.17, "mean_absolute_difference_as_percent_of_the_mean_size": 39.4, "mean_absolute_difference_in_changes_between_members_as_percent_of_their_mean_size": 22.7}, "r²SCAN against HSE06": {"on_each_member's_sign": {"agree": 11, "disagree": 0, "too_close_to_tell": 3}, "on_each_pair's_order": {"agree": 67, "disagree": 0, "too_close_to_tell": 24}, "mean_difference": -1.13, "mean_absolute_difference_as_percent_of_the_mean_size": 38.0, "mean_absolute_difference_in_changes_between_members_as_percent_of_their_mean_size": 22.7}}}]}